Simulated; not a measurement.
{"title": "Electromigration through the bulk of Al3Sc: activation energies and diffusion coefficients", "crystal": {"formula": "Al3Sc", "structure": "L12", "space group": "Pm-3m (221)", "r²SCAN conventional cell's edges in Å, and its angles": [4.087, 4.087, 4.087, 90.0, 90.0, 90.0]}, "method": "Plane-wave PAW DFT in our DFT code, in a periodic cell of 108 sites, at the perfect crystal's lattice at 0 K, with no spin–orbit coupling or zero-point energy. The learned potential PET-MAD proposed the starting structures, and gives none of the values. Structures and vibrations are r²SCAN's, without spin, with 0.25 eV of Gaussian smearing and k-points about 0.26 Å⁻¹ apart. Energies are single points on an interpolated mesh that is three times as fine, extrapolated from 0.15 eV of smearing to none, each with a search for lower electronic and magnetic states at 0.36 Å⁻¹. PBEsol and RPBE take those structures, scaled to their own volumes of the crystal. The smooth cutoff's middle is 360 eV in r²SCAN and 360 eV in the others. Each energy is corrected to zero pressure, by r²SCAN's stress and bulk modulus. Saddles are from climbing-image elastic bands, and each carrier counts only the lowest routes that were found. The Sc interstitial needed a wider cell, of 128 sites, which has its own k-points, and its softest vibrations raised to 1.0 THz.", "lab_check": "This method missed its lab check. The main method differed from the measured values of 12 energies of vacancies' formation and migration by 12% on average; 5 elements' activation energies of self-diffusion by 3% on average; 5 elements' diffusion coefficients at high temperatures by a factor of 6.9 on average (all too low); 7 tracers' activation energies in compounds by 27% on average (5 too high); and 4 tracers' diffusion coefficients in compounds by a factor of 110 on average (all too low). Those are in Al, Co, Cu, Mo, MoSi2, Ni2Si, Ni3Al, NiAl, TiAl and W, and we found no firm value for Ru, Rh or Ir. Only the compounds' tracers were outside our limits. Compounds were taken as exactly stoichiometric, though a slight excess of one element can move their energies by more than these misses.", "our_tests": "In r²SCAN, in five or six crystals of high symmetry, cells of over twice the size moved 24 single defects' formation energies by 2% on average (0.13 eV at most), and 10 vacancies' barriers by 2% (0.08 eV). One of those cells' 9 searches for an interstitial missed its lowest form, by 0.2 eV. Denser k-points moved such energies by under 1% on average, and prefactors by up to threefold. A second search, on another potential, repeated 20 of 20 defects' barriers, and VASP's single points differed on 13 by under 1% on average (0.04 eV at most). A search can still miss a lower form or route. ", "about": "A current moves atoms by biasing their diffusion, and this gives that diffusion through the bulk, from the listed carriers alone. Their walks' count of parallel paths can be threefold off. A narrow line's surfaces and boundaries are usually faster. An activation energy is the slope of an Arrhenius plot at 300 °C, and includes the carrier's formation. An element's D is its drift speed under a unit force on its atoms, times kT. It counts only net transport. Cycles that swap like atoms add nothing to it, so a tracer can diffuse many times faster, with a lower activation energy. The faster element's drift first changes the composition, while a void needs whole formula units to leave, whose D is that with the composition kept. The divacancy has one vacancy of each element, and an antisite's vacancy is on the sites that the antisite has joined. Defects are dilute and in equilibrium, which a real film may be far from at 400 °C or less. All methods take their entropies from r²SCAN's classical harmonic vibrations, with any under 1.0 THz raised to that, and with an even thermal expansion to first order. Electrons' and spins' entropies are left out. A compound's formation energies are effective ones: the slope of the Arrhenius plot of a defect's number at 300 °C, at a fixed composition, which is about zero for the defect that holds an excess. An excess of either element is held in solution, though a real crystal may shed it as another phase. The temperatures stand for a working chip, an accelerated test and the hottest step in making its wiring, at zero pressure. The current's force isn't calculated here.", "carriers that rest as other defects, in r²SCAN": {"Sc interstitial": "Sc on Al's site and Al interstitial"}, "by composition": {"stoichiometric": {"in any direction": {"each carrier's activation energy at its limiting saddle, eV": {"Al vacancy": {"r²SCAN": 2.32, "PBEsol": 2.27, "RPBE": 1.98}, "Sc vacancy": {"r²SCAN": 5.15, "PBEsol": 4.82, "RPBE": 4.32}, "Al antisite with a vacancy": {"r²SCAN": 6.69, "PBEsol": 6.28, "RPBE": 5.65}, "Sc antisite with a vacancy": {"r²SCAN": 4.13, "PBEsol": 3.95, "RPBE": 3.57}, "divacancy": {"r²SCAN": 4.44, "PBEsol": 4.41, "RPBE": 3.86}, "Al interstitial": {"r²SCAN": 3.17, "PBEsol": 3.25, "RPBE": 2.88}, "Sc interstitial": {"r²SCAN": 5.06, "PBEsol": 5.06, "RPBE": 4.57}}, "Al": {"set mainly, in r²SCAN at 300 °C, by the": "Al vacancy", "activation energy, eV": {"r²SCAN": 2.32, "PBEsol": 2.27, "RPBE": 1.98, "spread": "0.33 eV, or 15% of their mean size"}, "r²SCAN prefactor, cm²/s": 0.03, "r²SCAN activation volume, in atoms' volumes": 1.08, "log10 of D, in cm²/s": {"100 °C": {"r²SCAN": -32.7, "PBEsol": -32.1, "RPBE": -28.3, "spread": 4.4}, "300 °C": {"r²SCAN": -21.8, "PBEsol": -21.4, "RPBE": -18.9, "spread": 2.9}, "400 °C": {"r²SCAN": -18.8, "PBEsol": -18.4, "RPBE": -16.3, "spread": 2.5}}}, "Sc": {"set mainly, in r²SCAN at 300 °C, by the": "Sc antisite with a vacancy", "activation energy, eV": {"r²SCAN": 4.15, "PBEsol": 3.97, "RPBE": 3.58, "spread": "0.56 eV, or 14% of their mean size"}, "r²SCAN prefactor, cm²/s": 9.0, "r²SCAN activation volume, in atoms' volumes": 1.42, "log10 of D, in cm²/s": {"100 °C": {"r²SCAN": -55.0, "PBEsol": -52.9, "RPBE": -47.5, "spread": 7.5}, "300 °C": {"r²SCAN": -35.5, "PBEsol": -34.2, "RPBE": -30.6, "spread": 4.9}, "400 °C": {"r²SCAN": -30.1, "PBEsol": -29.0, "RPBE": -25.9, "spread": 4.2}}}, "whole formula units": {"set mainly, in r²SCAN at 300 °C, by the": "Sc antisite with a vacancy", "activation energy, eV": {"r²SCAN": 4.15, "PBEsol": 3.97, "RPBE": 3.58, "spread": "0.56 eV, or 14% of their mean size"}, "r²SCAN prefactor, cm²/s": 40.0, "r²SCAN activation volume, in atoms' volumes": 1.42, "log10 of D, in cm²/s": {"100 °C": {"r²SCAN": -54.4, "PBEsol": -52.3, "RPBE": -46.9, "spread": 7.5}, "300 °C": {"r²SCAN": -34.9, "PBEsol": -33.6, "RPBE": -30.0, "spread": 4.9}, "400 °C": {"r²SCAN": -29.5, "PBEsol": -28.4, "RPBE": -25.3, "spread": 4.2}}}}}, "0.2 at.% more Al": {"in any direction": {"each carrier's activation energy at its limiting saddle, eV": {"Al vacancy": {"r²SCAN": 2.74, "PBEsol": 2.69, "RPBE": 2.35}, "Sc vacancy": {"r²SCAN": 3.86, "PBEsol": 3.54, "RPBE": 3.22}, "Al antisite with a vacancy": {"r²SCAN": 3.7, "PBEsol": 3.29, "RPBE": 3.08}, "Sc antisite with a vacancy": {"r²SCAN": 6.27, "PBEsol": 6.08, "RPBE": 5.41}, "divacancy": {"r²SCAN": 3.59, "PBEsol": 3.55, "RPBE": 3.12}, "Al interstitial": {"r²SCAN": 2.74, "PBEsol": 2.82, "RPBE": 2.51}, "Sc interstitial": {"r²SCAN": 6.34, "PBEsol": 6.34, "RPBE": 5.68}}, "Al": {"set mainly, in r²SCAN at 300 °C, by the": "Al interstitial", "shares in that control, as d ln D / d ln(the carrier's rate)": {"Al vacancy": 0.47, "Al interstitial": 0.53}, "activation energy, eV": {"r²SCAN": 2.74, "PBEsol": 2.7, "RPBE": 2.36, "spread": "0.38 eV, or 15% of their mean size"}, "r²SCAN prefactor, cm²/s": 0.5, "r²SCAN activation volume, in atoms' volumes": 0.8, "log10 of D, in cm²/s": {"100 °C": {"r²SCAN": -37.4}, "300 °C": {"r²SCAN": -24.4}, "400 °C": {"r²SCAN": -20.9}}}, "Sc": {"set mainly, in r²SCAN at 300 °C, by the": "divacancy", "activation energy, eV": {"r²SCAN": 3.6, "PBEsol": 3.39, "RPBE": 3.15, "spread": "0.46 eV, or 14% of their mean size"}, "r²SCAN prefactor, cm²/s": 0.07, "r²SCAN activation volume, in atoms' volumes": 1.47, "log10 of D, in cm²/s": {"100 °C": {"r²SCAN": -49.8, "PBEsol": -47.4, "RPBE": -43.5, "spread": 6.3}, "300 °C": {"r²SCAN": -32.8, "PBEsol": -31.7, "RPBE": -28.6, "spread": 4.2}, "400 °C": {"r²SCAN": -28.1, "PBEsol": -27.2, "RPBE": -24.5, "spread": 3.6}}}, "whole formula units": {"set mainly, in r²SCAN at 300 °C, by the": "divacancy", "activation energy, eV": {"r²SCAN": 3.6, "PBEsol": 3.39, "RPBE": 3.15, "spread": "0.46 eV, or 14% of their mean size"}, "r²SCAN prefactor, cm²/s": 0.3, "r²SCAN activation volume, in atoms' volumes": 1.47, "log10 of D, in cm²/s": {"100 °C": {"r²SCAN": -49.2, "PBEsol": -46.8, "RPBE": -42.9, "spread": 6.3}, "300 °C": {"r²SCAN": -32.2, "PBEsol": -31.1, "RPBE": -28.0, "spread": 4.2}, "400 °C": {"r²SCAN": -27.5, "PBEsol": -26.6, "RPBE": -23.9, "spread": 3.6}}}}}, "0.2 at.% more Sc": {"in any direction": {"each carrier's activation energy at its limiting saddle, eV": {"Al vacancy": {"r²SCAN": 1.87, "PBEsol": 1.85, "RPBE": 1.6}, "Sc vacancy": {"r²SCAN": 6.47, "PBEsol": 6.06, "RPBE": 5.46}, "Al antisite with a vacancy": {"r²SCAN": 9.78, "PBEsol": 9.17, "RPBE": 8.31}, "Sc antisite with a vacancy": {"r²SCAN": 1.93, "PBEsol": 1.88, "RPBE": 1.67}, "divacancy": {"r²SCAN": 5.33, "PBEsol": 5.23, "RPBE": 4.62}, "Al interstitial": {"r²SCAN": 3.61, "PBEsol": 3.66, "RPBE": 3.26}, "Sc interstitial": {"r²SCAN": 3.73, "PBEsol": 3.82, "RPBE": 3.43}}, "Al": {"set mainly, in r²SCAN at 300 °C, by the": "Al vacancy", "activation energy, eV": {"r²SCAN": 1.87, "PBEsol": 1.85, "RPBE": 1.6, "spread": "0.27 eV, or 15% of their mean size"}, "r²SCAN prefactor, cm²/s": 0.003, "r²SCAN activation volume, in atoms' volumes": 0.99, "log10 of D, in cm²/s": {"100 °C": {"r²SCAN": -27.8, "PBEsol": -27.5, "RPBE": -24.1, "spread": 3.7}, "300 °C": {"r²SCAN": -19.0, "PBEsol": -18.8, "RPBE": -16.6, "spread": 2.4}, "400 °C": {"r²SCAN": -16.5, "PBEsol": -16.3, "RPBE": -14.5, "spread": 2.0}}}, "Sc": {"set mainly, in r²SCAN at 300 °C, by the": "Sc antisite with a vacancy", "activation energy, eV": {"r²SCAN": 1.94, "PBEsol": 1.91, "RPBE": 1.68, "spread": "0.26 eV, or 14% of their mean size"}, "r²SCAN prefactor, cm²/s": 7e-05, "r²SCAN activation volume, in atoms' volumes": 0.95, "log10 of D, in cm²/s": {"100 °C": {"r²SCAN": -30.3, "PBEsol": -30.0, "RPBE": -26.9, "spread": 3.4}, "300 °C": {"r²SCAN": -21.2, "PBEsol": -21.0, "RPBE": -19.0, "spread": 2.2}, "400 °C": {"r²SCAN": -18.6, "PBEsol": -18.5, "RPBE": -16.8, "spread": 1.8}}}, "whole formula units": {"set mainly, in r²SCAN at 300 °C, by the": "Sc antisite with a vacancy", "activation energy, eV": {"r²SCAN": 1.93, "PBEsol": 1.91, "RPBE": 1.68, "spread": "0.26 eV, or 14% of their mean size"}, "r²SCAN prefactor, cm²/s": 0.0003, "r²SCAN activation volume, in atoms' volumes": 0.95, "log10 of D, in cm²/s": {"100 °C": {"r²SCAN": -29.7, "PBEsol": -29.4, "RPBE": -26.3, "spread": 3.4}, "300 °C": {"r²SCAN": -20.6, "PBEsol": -20.4, "RPBE": -18.4, "spread": 2.2}, "400 °C": {"r²SCAN": -18.1, "PBEsol": -17.9, "RPBE": -16.2, "spread": 1.9}}}}}}, "for reference, copper, calculated alike": {"set mainly, in r²SCAN at 300 °C, by the": "Cu vacancy", "activation energy, eV": {"r²SCAN": 1.96, "PBEsol": 2.07, "RPBE": 1.68, "spread": "0.39 eV, or 20% of their mean size"}, "r²SCAN prefactor, cm²/s": 0.05, "r²SCAN activation volume, in atoms' volumes": 0.83, "log10 of D, in cm²/s": {"100 °C": {"r²SCAN": -27.8, "PBEsol": -29.3, "RPBE": -24.1, "spread": 5.2}, "300 °C": {"r²SCAN": -18.6, "PBEsol": -19.5, "RPBE": -16.1, "spread": 3.4}, "400 °C": {"r²SCAN": -16.0, "PBEsol": -16.8, "RPBE": -13.9, "spread": 2.9}}}, "doubts": ["Some of these results are doubtful; see the notes after them."], "notes_on_the_results": {"doubts": ["For the Al interstitial: A route's highest point is one of its forms, since no barrier beyond that was resolved. A limiting hop's elastic band was stopped when it had nearly converged, or the program doubted it."]}}